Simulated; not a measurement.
{"formula": "NaTlW2O8", "space_group": "P2/c", "property": "Bader charges", "method": {"name": "r²SCAN, with Bader's analysis of the density", "program": "our DFT code", "known_error": "In our tests on over 100 crystals, our DFT code's and VASP's mean charges of an element differed by 0.01 e in the median, and by about 0.3 e at most, in perchlorates, where our DFT code's match a calculation with all the electrons."}, "notes": ["Sites are numbered by element in the order of the structure's list, and are given only where an element's atoms differ by 0.05 e or more.", "A Bader charge is not an oxidation state: in a salt it's usually smaller, and in an alloy it also counts how the atoms share the space.", "Our own script averages the atoms' charges, and gives any maximum of the density on a bond between two like atoms of a non-metal or metalloid to those atoms.", "The values leave out spin–orbit coupling.", "The remaining notes are on the crystal's structure and ground state.", "The gap in r²SCAN is typically 20 to 30% too narrow, by our tests."], "structure": {"cell": {"a": 10.223, "b": 5.893, "c": 5.072, "beta": 91.35}, "sites": [["Na", "2e", 0, 0.1794, 0.25], ["Tl", "2f", 0.5, 0.2055, 0.25], ["W", "4g", 0.2494, 0.3212, 0.7603], ["O", "4g", 0.1367, 0.134, 0.6229], ["O", "4g", 0.1631, 0.4047, 0.0652], ["O", "4g", 0.3617, 0.4048, 0.4661], ["O", "4g", 0.3754, 0.124, 0.8917]], "relaxed_in": "r²SCAN", "starting_structure": "a guess, made by putting other elements into another crystal's structure, and relaxing or resizing it with learned potentials"}, "values": {"mean_charges_e": {"Na": 0.9, "Tl": 1.75, "W": 3.09, "O": -1.1}, "charges_of_unlike_sites_e": {"O1": -1.0, "O2": -1.15, "O3": -1.18, "O4": -1.09}, "mean_basin_volumes_Å3": {"Na": 8.2, "Tl": 15.1, "W": 9.1, "O": 13.9}}, "ground_state": {"method": "r²SCAN", "program": "our DFT code", "energy_above_hull_meV_per_atom": 0, "magnetic_order": "none"}, "run_times": {"this_property": ["Our DFT code, r²SCAN single point with Bader charges (24 atoms, 140 k-points): 19 s on 16 vCPUs (Intel Xeon)."]}}